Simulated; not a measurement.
{"series": "Adsorption of PH3 on the Cl-ended (100) faces of Si and Ge", "what_changes": "the share of Ge", "about": "These values are gathered from the members' own records, and the series may have further members that aren't given here. A pair of members is compared in the methods that have both. The methods disagree on it if two put it in opposite orders, each by more than any stated margin, and it's otherwise too close to tell if one is within that margin. Signs are counted likewise. A percentage is null where the mean size is within the margin. Agreement between methods doesn't show that they're right.", "quantities": [{"quantity": "adsorption energy, in eV", "methods_and_checks": ["Plane-wave PAW DFT, with one adsorbate in a periodic slab's cell. A learned potential proposed the poses, r²SCAN+rVV10 relaxed the best, and the other functionals took its lowest structure, which they relaxed again on metals and left as it was elsewhere, so another form may be lower in them. Each value is for the lowest structure found in which the adsorbate stays whole, counted from the clean slab and the free adsorbate, and is negative for binding. A member that reacted in every start, or in effect in its lowest structure, is missing. Reactions weren't searched for and no barrier was calculated, so a member with no remark on a lower product may be only metastable too. Members can also differ in their cell, as each one's coverage shows, and unlike surfaces in their slab's thickness and in how fully they're ended."], "members": [{"member": "Si(100)-(2×1), with one Cl on each dimer atom", "note": "0.8 per nm²; no bond to the surface; its class is unchecked against measurements", "r²SCAN+rVV10": -0.15, "rev-vdW-DF2": -0.14, "RPBE-D3": -0.14, "HSE06-D3": -0.18, "ωB97M-V": -0.16}, {"member": "Si₀.₅Ge₀.₅(100)-(2×1), with one Cl on each dimer atom", "note": "0.8 per nm²; no bond to the surface; its class is unchecked against measurements", "r²SCAN+rVV10": -0.15, "rev-vdW-DF2": -0.14, "RPBE-D3": -0.15, "HSE06-D3": -0.19, "ωB97M-V": -0.17}, {"member": "Ge(100)-(2×1), with one Cl on each dimer atom", "note": "0.8 per nm²; no bond to the surface; its class is unchecked against measurements", "r²SCAN+rVV10": -0.15, "rev-vdW-DF2": -0.14, "RPBE-D3": -0.15, "HSE06-D3": -0.19, "ωB97M-V": -0.16}], "agreement": {"margin": 0.05, "all methods": {"on_each_member's_sign": {"agree": 3, "disagree": 0}, "on_each_pair's_order": {"agree": 0, "disagree": 0, "too_close_to_tell": 3}}, "rev-vdW-DF2 against r²SCAN+rVV10": {"on_each_member's_sign": {"agree": 3, "disagree": 0}, "on_each_pair's_order": {"agree": 0, "disagree": 0, "too_close_to_tell": 3}, "mean_difference": 0.01, "mean_absolute_difference_as_percent_of_the_mean_size": 6.7, "mean_absolute_difference_in_changes_between_members_as_percent_of_their_mean_size": null}, "RPBE-D3 against r²SCAN+rVV10": {"on_each_member's_sign": {"agree": 3, "disagree": 0}, "on_each_pair's_order": {"agree": 0, "disagree": 0, "too_close_to_tell": 3}, "mean_difference": 0.00333, "mean_absolute_difference_as_percent_of_the_mean_size": 2.2, "mean_absolute_difference_in_changes_between_members_as_percent_of_their_mean_size": null}, "HSE06-D3 against r²SCAN+rVV10": {"on_each_member's_sign": {"agree": 3, "disagree": 0}, "on_each_pair's_order": {"agree": 0, "disagree": 0, "too_close_to_tell": 3}, "mean_difference": -0.0367, "mean_absolute_difference_as_percent_of_the_mean_size": 24.4, "mean_absolute_difference_in_changes_between_members_as_percent_of_their_mean_size": null}, "ωB97M-V against r²SCAN+rVV10": {"on_each_member's_sign": {"agree": 3, "disagree": 0}, "on_each_pair's_order": {"agree": 0, "disagree": 0, "too_close_to_tell": 3}, "mean_difference": -0.0133, "mean_absolute_difference_as_percent_of_the_mean_size": 8.9, "mean_absolute_difference_in_changes_between_members_as_percent_of_their_mean_size": null}}}]}